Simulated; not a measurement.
{"material": "Fm-3m Co(111) on Fm-3m CaF₂(111)", "family": "metals on semiconductors and insulators", "design": {"substrate": "CaF2", "film": "Co Fm-3m", "fit": 1}, "method": "One abrupt interface between two stoichiometric slabs in vacuum, at 0 K, with the film strained to the substrate. Indices are on the axes of each space group's standard setting. Each crystal was relaxed beforehand in r²SCAN+rVV10 in VASP. The learned potential PET-MAD ranked its faces and endings, and with D3 chose the arrangement, and but for magnetic metals and some other magnets set the film's thinning and inner displacements and each slab's far face, which DFT holds as they are. r²SCAN+rVV10 in our DFT code (PAW, 480 eV, dipole correction) relaxed up to 6 Å on each side of the interface, and the same atoms of each slab alone, for up to three pairs of endings. The values are those of the pair with the highest work of separation less the cost of its two cuts, which is the potential's less what the bare slabs gain in DFT. Band edges are those of the unstrained bulk crystals in HSE06, plus any spin–orbit shift from r²SCAN in VASP, lined up by the atoms' potentials in each slab's middle, and followed to the interface along any field there.", "check_against_measurements": {"summary": "The barriers were compared with published measurements on 249 pairs, whatever face was measured and with a pair's two barriers related by its measured gap, and were 0.45 eV off for electrons and 0.53 for holes (root mean square), with the largest misses on wide gaps. Their differences between two substrates under one metal beat predicting none, though for electrons only narrowly without the gaps of over 5 eV, but those between two metals on one substrate didn't: they were 0.44 eV off against 0.38, though 70% of those measured at 0.2 eV or more had the right sign. The works were compared with those of 62 pairs, mostly from liquid drops on ceramics or glass and then raised by 28% (the median by which the solid metals' calculated surface energies exceed their liquids' measured surface tensions), and were 0.76 J/m² too high on average, most of all on nitrides, SiC and diamond, and their differences were worse than predicting none (1.04 against 0.54 J/m²). The dipole is unchecked. Where two metals' barriers were calculated to differ by 0.65 eV or more, the measured difference was typically a third of that, so a ranking of metals is the calculation's, and may not hold in real contacts. The 25 electron barriers that were calculated at 0.6 eV or less, with 1.5 eV or more for holes, were 0.5 eV too low on average. About a fifth of the library was added after this comparison: most of its magnets, ordered alloys and semimetals, every crystal of over 24 atoms, and those with Pr, Nd or a noble gas. Eleven electron barriers with those metals, seven of them Cr's, were then 0.77 eV off, or 0.43 without Cr on BN, which was 2.2 eV too low. Three more were stopped unfinished.", "properties": {"electron barrier": {"bar": "missed, with an error in a change of substrate of 0.63 eV, against a bar of 0.40 and 1.31 for predicting no change", "least_change_taken_as_resolved": "0.65 eV"}, "hole barrier": {"bar": "missed, with an error in a change of substrate of 0.80 eV, against a bar of 0.40 and 1.71 for predicting no change", "least_change_taken_as_resolved": "0.8 eV"}}, "failed": {"a barrier's change between two metals on one substrate": "an error of 0.44 eV, against a bar of 0.40 and 0.38 for predicting no change", "work of separation": "an error in a change of 1.04 J/m², against a bar of 0.45 and 0.54 for predicting no change"}}, "known_limit": "Against measurements of liquid metals on crystals with a gap, this method's works of separation did worse than predicting no change. They are those of ideal, clean faces, and can be many times the measured ones, above all on diamond, SiC and nitrides. Our DFT code often warns that a k-mesh, which is shifted off Γ, lacks the crystal's symmetry. For 107 bulk crystals with that warning, the HSE06 gaps were within 0.1 eV of VASP's. Its effect on the slabs is untested.", "warnings": ["Nothing tests how far the two crystals would react in time, or whether this interface could be grown. Other faces, endings or oxygen contents can give very different values."], "substrate": {"formula": "CaF2", "space_group": "Fm-3m", "lattice_lengths_A": [5.427, 5.427, 5.427], "face": "(111)", "cells_in_the_ending": 1, "outer_planes_before_relaxing": "F, Ca at 0.8 Å, F at 1.6 Å", "on_the_relaxed_bare_face": "each element's outermost atom lies at a depth of 0.0 Å for F and 0.8 Å for Ca", "hse06_gap_eV": 9.49, "r2scan_rvv10_gap_without_spin_orbit_coupling_eV": 7.94, "spin_orbit_coupling_included": false, "bare_ionisation_energy_eV": 9.65, "bare_electron_affinity_eV": 0.16}, "film": {"formula": "Co", "space_group": "Fm-3m", "lattice_lengths_A": [3.502, 3.502, 3.502], "face": "(111)", "cells_in_the_ending": 1, "outer_planes_before_relaxing": "Co, Co at 2.0 Å", "note": "The lattice lengths are the unstrained crystal's, and the bare levels the strained film's.", "bare_work_function_eV": 5.11}, "fit": "7 cells of Co(111) on 3 of CaF₂(111), with [2-31] along [1-21], in 38.3 Å² and 96 atoms; the film is strained by +1.4% and +1.4% in the plane and −1.6% along its normal", "values": {"electron_barrier_eV": 3.83, "hole_barrier_eV": 5.66, "work_of_separation_J_per_m2": 0.48, "shortest_distance_across_A": 2.34, "interface_dipole_eV": 1.12}, "standard_errors": {}, "definitions": {"electron_barrier_eV": "The substrate's conduction edge less the Fermi level.", "hole_barrier_eV": "The Fermi level less the substrate's valence edge.", "work_of_separation_J_per_m2": "The energy to part the interface into two relaxed slabs, with the film still strained.", "shortest_distance_across_A": "The shortest distance between an atom of the substrate and one of the film.", "interface_dipole_eV": "How far joining raises the film's levels against the substrate's, from where a common vacuum level puts them."}, "search": ["the learned potential PET-MAD, with D3's dispersion, relaxed 32 placings, and has a work of separation of 0.73 J/m² for this one", "CaF₂ ends, before relaxing and in one cell of its face, in F, Ca at 0.8 Å, F at 1.6 Å", "the potential has no spin, and was given Ni in place of Co", "in the search, ferromagnetic Co kept its bulk's structure throughout"], "other_endings": [], "bonding": "shortest distance across 2.34 Å (Co–F, the film's atom first); contacts within 1.17 times their covalent radii and 0.7 Å of both atoms' shortest: Co–Ca 7.8 per nm² at 3.28–3.32 Å", "structure": {"cell_A": [[0.0, 6.647, 0.0], [-5.756, -3.323, 0.0], [0.0, 0.0, 43.2]], "symbols": "F Ca F F Ca F F Ca F F Ca F F Ca F F Ca F F Ca F F Ca F F Ca F F Ca F F Ca F F Ca F F Ca F F Ca F F Ca F F Ca F F Ca F F Ca F Co Co Co Co Co Co Co Co Co Co Co Co Co Co Co Co Co Co Co Co Co Co Co Co Co Co Co Co Co Co Co Co Co Co Co Co Co Co Co Co Co Co", "substrate_atoms": 54, "positions_from_the_learned_potential_A": [[-3.83, 0.0, 6.9], [-1.92, 1.11, 7.71], [-3.83, 2.22, 8.5], [-1.92, 1.11, 10.04], [-3.84, 2.21, 10.82], [-3.84, -0.0, 11.61], [-3.84, 2.22, 13.18], [-3.84, 0.0, 13.97], [-1.92, 1.11, 14.75], [-3.84, 0.0, 16.32], [-1.92, 1.11, 17.1], [-3.84, 2.22, 17.88], [-1.92, 1.11, 19.49], [-3.84, 2.22, 20.22], [-3.86, 0.01, 21.05], [-3.83, 2.24, 22.63], [-3.84, 0.01, 23.35], [-1.95, 1.04, 24.2], [-5.75, 3.33, 6.9], [-3.84, 4.43, 7.71], [-5.75, -1.11, 8.5], [-3.84, 4.43, 10.04], [-0.0, 2.21, 10.82], [-5.76, 3.32, 11.61], [-5.76, -1.11, 13.18], [0.0, 0.0, 13.97], [-3.84, 4.43, 14.75], [0.0, 0.0, 16.32], [-3.84, 4.43, 17.1], [-5.76, -1.11, 17.88], [-3.83, -2.21, 19.49], [-0.0, 2.22, 20.21], [-5.75, -3.31, 21.05], [-5.75, -1.12, 22.65], [-0.01, -0.0, 23.35], [-3.74, 4.47, 24.25], [-1.91, 3.33, 6.9], [-5.75, 1.11, 7.71], [-1.91, 5.54, 8.5], [-5.76, 1.11, 10.04], [-1.92, -1.11, 10.82], [-1.92, 3.32, 11.61], [-1.92, 5.54, 13.18], [-1.92, 3.32, 13.97], [-5.76, 1.11, 14.75], [-1.92, 3.32, 16.32], [-5.76, 1.11, 17.1], [-1.92, 5.54, 17.88], [-0.0, 4.44, 19.48], [-1.92, -1.11, 20.21], [-1.91, 3.31, 21.06], [-1.93, -1.1, 22.57], [-1.91, 3.33, 23.35], [-0.04, 4.49, 24.18], [-1.74, 4.18, 36.3], [-2.84, 3.23, 34.31], [-3.11, 4.66, 32.32], [-1.74, 4.18, 30.33], [-2.84, 3.23, 28.34], [-3.11, 4.66, 26.35], [-5.03, 1.33, 36.3], [-0.37, 3.71, 34.31], [-0.64, 5.13, 32.32], [-5.03, 1.33, 30.33], [-0.37, 3.71, 28.34], [-0.64, 5.13, 26.35], [-0.09, 2.28, 36.3], [-1.19, 1.33, 34.31], [-1.46, 2.76, 32.32], [-0.09, 2.28, 30.33], [-1.19, 1.33, 28.34], [-1.46, 2.76, 26.35], [-2.56, 1.81, 36.3], [-3.66, 0.86, 34.31], [-3.93, 2.28, 32.32], [-2.56, 1.81, 30.33], [-3.66, 0.86, 28.34], [-3.93, 2.28, 26.35], [-3.38, -0.57, 36.3], [-4.48, -1.52, 34.31], [-4.75, -0.09, 32.32], [-3.38, -0.57, 30.33], [-4.48, -1.52, 28.34], [-4.75, -0.09, 26.35], [-4.21, 3.71, 36.3], [-5.3, 2.76, 34.31], [-5.58, -2.46, 32.32], [-4.21, 3.71, 30.33], [-5.3, 2.76, 28.34], [-5.58, -2.46, 26.35], [-0.92, -0.09, 36.3], [-2.01, -1.04, 34.31], [-2.29, 0.38, 32.32], [-0.92, -0.09, 30.33], [-2.01, -1.04, 28.34], [-2.29, 0.38, 26.35]], "relaxed_positions_A": [[-3.83, 0.0, 6.9], [-1.92, 1.11, 7.71], [-3.83, 2.22, 8.5], [-1.92, 1.11, 10.04], [-3.84, 2.21, 10.82], [-3.84, -0.0, 11.61], [-3.84, 2.22, 13.18], [-3.84, 0.0, 13.97], [-1.92, 1.11, 14.75], [-3.84, 0.0, 16.32], [-1.92, 1.11, 17.1], [-3.84, 2.22, 17.88], [-1.92, 1.11, 19.44], [-3.84, 2.22, 20.22], [-3.85, 0.01, 20.99], [-3.83, 2.23, 22.54], [-3.84, 0.01, 23.32], [-1.95, 1.06, 24.08], [-5.75, 3.33, 6.9], [-3.84, 4.43, 7.71], [-5.75, -1.11, 8.5], [-3.84, 4.43, 10.04], [-0.0, 2.21, 10.82], [-5.76, 3.32, 11.61], [-5.76, -1.11, 13.18], [0.0, 0.0, 13.97], [-3.84, 4.43, 14.75], [0.0, 0.0, 16.32], [-3.84, 4.43, 17.1], [-5.76, -1.11, 17.88], [-3.84, -2.21, 19.44], [-0.0, 2.22, 20.22], [-5.75, -3.32, 20.99], [-5.76, -1.12, 22.55], [-0.0, 0.0, 23.32], [-3.78, 4.45, 24.09], [-1.91, 3.33, 6.9], [-5.75, 1.11, 7.71], [-1.91, 5.54, 8.5], [-5.76, 1.11, 10.04], [-1.92, -1.11, 10.82], [-1.92, 3.32, 11.61], [-1.92, 5.54, 13.18], [-1.92, 3.32, 13.97], [-5.76, 1.11, 14.75], [-1.92, 3.32, 16.32], [-5.76, 1.11, 17.1], [-1.92, 5.54, 17.88], [-0.0, 4.44, 19.44], [-1.92, -1.1, 20.22], [-1.91, 3.32, 20.99], [-1.92, -1.1, 22.51], [-1.91, 3.33, 23.32], [-0.03, 4.47, 24.04], [-1.74, 4.18, 36.36], [-2.84, 3.23, 34.37], [-3.11, 4.65, 32.38], [-1.74, 4.19, 30.38], [-2.84, 3.26, 28.37], [-3.13, 4.63, 26.33], [-5.03, 1.33, 36.36], [-0.37, 3.7, 34.37], [-0.65, 5.13, 32.38], [-5.02, 1.33, 30.39], [-0.36, 3.72, 28.38], [-0.6, 5.12, 26.38], [-0.1, 2.28, 36.36], [-1.2, 1.33, 34.37], [-1.47, 2.76, 32.38], [-0.1, 2.28, 30.39], [-1.2, 1.32, 28.38], [-1.44, 2.76, 26.52], [-2.57, 1.81, 36.36], [-3.66, 0.86, 34.37], [-3.94, 2.28, 32.38], [-2.56, 1.81, 30.39], [-3.63, 0.86, 28.37], [-3.93, 2.28, 26.49], [-3.39, -0.57, 36.36], [-4.48, -1.52, 34.37], [-4.76, -0.09, 32.38], [-3.38, -0.57, 30.38], [-4.46, -1.52, 28.37], [-4.76, -0.1, 26.5], [-4.21, 3.7, 36.36], [-5.31, 2.76, 34.37], [-5.58, -2.47, 32.38], [-4.21, 3.7, 30.39], [-5.31, 2.74, 28.38], [-5.58, -2.45, 26.51], [-0.92, -0.09, 36.36], [-2.02, -1.04, 34.37], [-2.29, 0.38, 32.38], [-0.93, -0.1, 30.38], [-2.01, -1.04, 28.28], [-2.28, 0.43, 26.34]], "largest_force_eV_per_A": 0.075}, "run_times": ["structure search with the learned potential PET-MAD and D3 (96 atoms): 180 s on 16 vCPUs (AMD EPYC).", "r²SCAN+rVV10 potentials and edges of a bulk crystal in our DFT code (3 atoms): 9 s on 16 vCPUs (Intel Xeon).", "HSE06 band edges of a bulk crystal in our DFT code (3 atoms): 5 s on 16 vCPUs (Intel Xeon).", "r²SCAN+rVV10 relaxation of a slab in our DFT code, 3 runs (42 to 96 atoms): 125 to 2,737 s each on 16 vCPUs (AMD EPYC, Intel Xeon).", "r²SCAN+rVV10 single point of a slab in our DFT code (96 atoms): 502 s on 60 vCPUs (Intel Xeon).", "r²SCAN+rVV10 single point of a slab in our DFT code, 2 runs (42 to 54 atoms): 144 to 169 s each on 16 vCPUs (Intel Xeon)."]}